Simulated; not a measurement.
{"formula": "CsMgAt3", "space_group": "P6_3/mmc", "property": "orbital make-up of the electronic states", "method": {"name": "r²SCAN+rVV10, with Löwdin's projections of the states", "program": "our DFT code", "known_error": "In our tests on 61 crystals, our DFT code and VASP agreed within 0.05 eV on a centre and 1 point on a share nine times in ten, but another choice of orbitals often changes a share by 10 to 60% of itself, and typically moves a centre by 0.1 eV, or by 0.3 for an early metal's d and 0.7 for a metal's p."}, "notes": ["Our DFT code projects the states on free atoms' orbitals, made orthogonal by Löwdin's method, and our own script averages over energy, so counts and shares are approximate.", "A shell's centre is the mean energy of the middle 80% of its filled states, over all its element's atoms, and its marks are the means around their 10% and 90% points. Its count includes its share of the bonds, so a formally empty shell has one too.", "Energies are from the valence-band top, and states are counted down to −17 eV. A shell may have gaps between its marks, so its centre is a mean and needn't be a level. Weight in a distant band can pull a mark far out, and the centre too.", "The shares of the highest filled and the lowest empty state are means over any states that are degenerate with them. Those within 0.3 eV can differ, since a flatter band nearby can outweigh that state.", "The empty d shell of Cs isn't projected on, so the other atoms' shares take in part of that weight.", "These states are calculated without spin–orbit coupling, which would split At 6p and Cs 5p.", "The remaining notes are on the crystal's structure and ground state.", "Nearly all the compounds of At from which the hull is built are copies of like elements' compounds, so a missing competing phase is likelier than usual.", "Spin–orbit coupling, left out unless a result names it, is strong in At. In our r²SCAN tests it raised four astatides' formation energies by 0.2 eV per At atom, lowered KAtF₄'s by as much, and narrowed the astatides' gaps by up to 0.9 eV.", "The gap in r²SCAN+rVV10 is typically 20 to 30% too narrow, by our tests.", "With spin–orbit coupling a gap in r²SCAN+rVV10 is usually too narrow, so it needn't be nearer the real one than the gap without."], "caution": "Some of these results are doubtful; see the notes after them.", "structure": {"cell": {"a": 8.385, "c": 7.123}, "sites": [["Cs", "2c", "1/3", "2/3", 0.25], ["Mg", "2a", 0, 0, 0], ["At", "6h", 0.8325, 0.665, 0.25]], "relaxed_in": "r²SCAN+rVV10", "starting_structure": "a guess, made by putting other elements into another crystal's structure, with its cell estimated from like compounds, by learned potentials and a fit to DFT's volumes"}, "values": {"filled_shells": {"Cs 5p": {"electrons_per_atom": 6.0, "centre_eV": -8.13, "lower_mark_eV": -8.2, "upper_mark_eV": -8.1}, "At 6p": {"electrons_per_atom": 5.6, "centre_eV": -1.54, "lower_mark_eV": -3.1, "upper_mark_eV": -0.5}}, "shares_within_0.3_eV_of_the_valence_band_top_percent": {"At 6p": 99, "the rest": 1}, "shares_within_0.3_eV_of_the_conduction_band_bottom_percent": {"At 6p": 13, "the rest": 87}, "shares_of_the_highest_filled_state_percent": {"At 6p": 100}, "shares_of_the_lowest_empty_state_percent": {"At 6p": 9, "the rest": 91}}, "ground_state": {"method": "r²SCAN+rVV10", "program": "our DFT code", "energy_above_hull_meV_per_atom": 0, "magnetic_order": "none"}, "notes_on_the_results": {"notes": ["The highest energy at which Cs 5p holds most of the states is −8.08 eV, and the next band begins 3.85 eV above that.", "The rest of the states lies in shells that aren't named, such as most elements' outer s, or in no orbital, as between the atoms. At the conduction-band bottom it is so large that the named shells are a poor description. Most metals' empty p shells aren't projected on, so their neighbours' counts and shares take in part of that weight."]}, "run_times": {"this_property": ["Our DFT code, r²SCAN+rVV10 single point with density of states (10 atoms, 4×4×4 k-mesh, 8×8×8 k-mesh for the density of states): 34 s on 16 vCPUs (Intel Xeon)."]}}